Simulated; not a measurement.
{"series": "Selective deposition: each precursor on a layer of Si(nPr)(OMe)₃ [trimethoxy(propyl)silane] on bare Ru(0001)", "what_changes": "the precursor", "about": "These values are gathered from the members' own records, and the series may have further members that aren't given here. A pair of members is compared in the methods that have both. The methods disagree on it if two put it in opposite orders, each by more than any stated margin, and it's otherwise too close to tell if one is within that margin. Signs are counted likewise. A percentage is null where the mean size is within the margin. Agreement between methods doesn't show that they're right.", "quantities": [{"quantity": "the whole precursor's adsorption energy on the full layer, in eV", "methods_and_checks": ["Plane-wave PAW DFT on slabs in the DFT code. Learned potentials proposed the structures, r²SCAN+rVV10 converged them, and any other method is a single point on those. Energies have no zero-point terms. Each member has the fastest of its searched reactions, by transition-state theory at 250 °C and 10 Pa, so the sort can change along the series. A product can fall back until its by-product leaves, or until a further step uses it up, which is assumed to take a second. An H atom that splits off an arriving molecule on a metal is assumed not to return. The layer is one packing in a small periodic cell, on an ideal slab, and a missing molecule repeats in every cell. A real layer has a range of gaps, and boundaries and dirt, and can spread aside to make room. A co-reactant can also change it, as by hydrolysing a silane's remaining ligands. So these numbers don't say whether a real film grows. No barrier in a layer has been checked against a measurement. Forty cases on layers were searched again, from another seed and with twice the effort. In r²SCAN+rVV10, 76 bound states moved by 0.06 eV on average (5% of the binding), and three were lower by 0.2 to 0.9 eV. 126 reactions' tops moved by 0.15 eV (13% of their mean distance from the gas's level): 12 were lower by 0.2 to 1.3 eV, and 14 higher by 0.2 to 1.0. So the fastest rate at 250 °C moved over a hundredfold on 17 of 75 faces. Both searches share their potentials and their rules for sites, and can miss the same path. These are calculated steps on ideal slabs, and no forecast of whether or where a film grows, even where the methods agree. A rule that we built on such steps called 22 of 50 published cases of selective deposition rightly (44%), where always saying “no selectivity” gets 25."], "members": [{"member": "Hf(MeCp)₂Me(OMe) [methoxo(methyl)bis(methylcyclopentadienyl)hafnium]", "r²SCAN+rVV10": -0.81, "rev-vdW-DF2": -0.67, "optB88-vdW": -1.0}, {"member": "Hf(NEtMe)₄ [tetrakis(ethylmethylamido)hafnium]", "r²SCAN+rVV10": -0.91, "rev-vdW-DF2": -0.76, "optB88-vdW": -1.15}, {"member": "Hf(NMe₂)₄ [tetrakis(dimethylamido)hafnium]", "r²SCAN+rVV10": -0.79, "rev-vdW-DF2": -0.64, "optB88-vdW": -0.96}, {"member": "Hf(OtBu)₄ [tetrakis(tert-butoxo)hafnium]", "r²SCAN+rVV10": -1.01, "rev-vdW-DF2": -0.83, "optB88-vdW": -1.33}, {"member": "HfCl₄ [hafnium tetrachloride]", "r²SCAN+rVV10": -0.97, "rev-vdW-DF2": -0.76, "optB88-vdW": -1.04}, {"member": "HfCp(NMe₂)₃ [(cyclopentadienyl)tris(dimethylamido)hafnium]", "r²SCAN+rVV10": -0.79, "rev-vdW-DF2": -0.66, "optB88-vdW": -0.97}, {"member": "HfCp₂Me₂ [bis(cyclopentadienyl)dimethylhafnium]", "r²SCAN+rVV10": -0.69, "optB88-vdW": -0.84}, {"member": "HfI₄ [hafnium tetraiodide]", "r²SCAN+rVV10": -0.68, "rev-vdW-DF2": -0.61, "optB88-vdW": -0.85}, {"member": "MoCl₅ [molybdenum pentachloride]", "r²SCAN+rVV10": -4.59, "rev-vdW-DF2": -3.72, "optB88-vdW": -3.71}, {"member": "MoO₂Cl₂ [dichlorodioxomolybdenum]", "note": "It binds more strongly beyond a barrier to its entry. It's held by a transfer of charge, with no bond, and so this depends on its coverage.", "r²SCAN+rVV10": -1.01, "rev-vdW-DF2": -0.81, "optB88-vdW": -1.02}, {"member": "Ru(EtCp)(dmpd) [(2,4-dimethylpentadienyl)(ethylcyclopentadienyl)ruthenium]", "r²SCAN+rVV10": -0.76, "rev-vdW-DF2": -0.63, "optB88-vdW": -0.92}, {"member": "Ru(EtCp)₂ [bis(ethylcyclopentadienyl)ruthenium]", "r²SCAN+rVV10": -0.86, "rev-vdW-DF2": -0.75, "optB88-vdW": -1.08}, {"member": "Ru(PhEt)(Et-chd) [(1-ethyl-1,4-cyclohexadiene)(ethylbenzene)ruthenium]", "r²SCAN+rVV10": -0.86, "rev-vdW-DF2": -0.73, "optB88-vdW": -1.06}, {"member": "Ru(chd)(CO)₃ [tricarbonyl(1,3-cyclohexadiene)ruthenium]", "note": "It binds more strongly beyond a barrier to its entry.", "r²SCAN+rVV10": -0.71, "rev-vdW-DF2": -0.58, "optB88-vdW": -0.83}, {"member": "Ru(dmbd)(CO)₃ [tricarbonyl(2,3-dimethylbutadiene)ruthenium]", "r²SCAN+rVV10": -0.56, "rev-vdW-DF2": -0.42, "optB88-vdW": -0.67}, {"member": "Ru(tmm)(CO)₃ [tricarbonyl(trimethylenemethane)ruthenium]", "r²SCAN+rVV10": -0.55, "rev-vdW-DF2": -0.41, "optB88-vdW": -0.65}, {"member": "RuCp₂ [bis(cyclopentadienyl)ruthenium]", "r²SCAN+rVV10": -0.73, "rev-vdW-DF2": -0.62, "optB88-vdW": -0.86}, {"member": "RuO₄ [ruthenium tetroxide]", "r²SCAN+rVV10": -4.01, "rev-vdW-DF2": -3.07, "optB88-vdW": -3.25}]}, {"quantity": "the energy of the fastest reaction's top on the full layer, from the reactants, in eV", "methods_and_checks": ["Plane-wave PAW DFT on slabs in the DFT code. Learned potentials proposed the structures, r²SCAN+rVV10 converged them, and any other method is a single point on those. Energies have no zero-point terms. Each member has the fastest of its searched reactions, by transition-state theory at 250 °C and 10 Pa, so the sort can change along the series. A product can fall back until its by-product leaves, or until a further step uses it up, which is assumed to take a second. An H atom that splits off an arriving molecule on a metal is assumed not to return. The layer is one packing in a small periodic cell, on an ideal slab, and a missing molecule repeats in every cell. A real layer has a range of gaps, and boundaries and dirt, and can spread aside to make room. A co-reactant can also change it, as by hydrolysing a silane's remaining ligands. So these numbers don't say whether a real film grows. No barrier in a layer has been checked against a measurement. Forty cases on layers were searched again, from another seed and with twice the effort. In r²SCAN+rVV10, 76 bound states moved by 0.06 eV on average (5% of the binding), and three were lower by 0.2 to 0.9 eV. 126 reactions' tops moved by 0.15 eV (13% of their mean distance from the gas's level): 12 were lower by 0.2 to 1.3 eV, and 14 higher by 0.2 to 1.0. So the fastest rate at 250 °C moved over a hundredfold on 17 of 75 faces. Both searches share their potentials and their rules for sites, and can miss the same path. These are calculated steps on ideal slabs, and no forecast of whether or where a film grows, even where the methods agree. A rule that we built on such steps called 22 of 50 published cases of selective deposition rightly (44%), where always saying “no selectivity” gets 25."], "members": [{"member": "Hf(MeCp)₂Me(OMe) [methoxo(methyl)bis(methylcyclopentadienyl)hafnium]", "note": "Hf(MeCp)₂Me(OMe) → C₁₄H₁₉HfO* + H*, by C–H scission. Its product has a HfC₁₄H₁₉O with no bond to the face or the layer. Whether that would stay wasn't calculated.", "r²SCAN+rVV10": 1.36, "rev-vdW-DF2": 1.6, "optB88-vdW": 1.35}, {"member": "Hf(NEtMe)₄ [tetrakis(ethylmethylamido)hafnium]", "note": "Hf(NEtMe)₄ → C₁₂H₃₁HfN₄* + H*, by C–H scission. Somewhere on its path inhibitors have moved across the face, with no barrier calculated for that.", "r²SCAN+rVV10": 0.21, "rev-vdW-DF2": 0.53, "optB88-vdW": 0.23}, {"member": "Hf(NMe₂)₄ [tetrakis(dimethylamido)hafnium]", "note": "Hf(NMe₂)₄ → C₈H₂₃HfN₄* + H*, by C–H scission.", "r²SCAN+rVV10": 0.52, "rev-vdW-DF2": 0.87, "optB88-vdW": 0.55}, {"member": "Hf(OtBu)₄ [tetrakis(tert-butoxo)hafnium]", "note": "Hf(OtBu)₄ → C₁₆H₃₅HfO₄* + H*, by C–H scission. Somewhere on its path inhibitors have moved across the face, with no barrier calculated for that.", "r²SCAN+rVV10": 0.45, "rev-vdW-DF2": 0.75, "optB88-vdW": 0.28}, {"member": "HfCl₄ [hafnium tetrachloride]", "note": "HfCl₄ → HfCl₃* + Cl*. Its top is a constrained structure, and no saddle. Somewhere on its path inhibitors have moved across the face, with no barrier calculated for that.", "r²SCAN+rVV10": -0.35, "rev-vdW-DF2": 0.03, "optB88-vdW": -0.1}, {"member": "HfCp(NMe₂)₃ [(cyclopentadienyl)tris(dimethylamido)hafnium]", "note": "HfCp(NMe₂)₃ → C₁₁H₂₂HfN₃* + H*, by C–H scission. Somewhere on its path inhibitors have moved across the face, with no barrier calculated for that.", "r²SCAN+rVV10": 0.96, "rev-vdW-DF2": 1.24, "optB88-vdW": 0.92}, {"member": "HfCp₂Me₂ [bis(cyclopentadienyl)dimethylhafnium]", "note": "HfCp₂Me₂ → C₁₂H₁₅Hf* + H*, by C–H scission. Somewhere on its path inhibitors have moved across the face, with no barrier calculated for that.", "r²SCAN+rVV10": 0.44, "rev-vdW-DF2": 0.9, "optB88-vdW": 0.79}, {"member": "HfI₄ [hafnium tetraiodide]", "note": "HfI₄ → HfI₃* + I*, where the product has changes beyond this equation (1 of the inhibitors' Si–O bonds parted and 1 Hf–O bond formed with an inhibitor's O). Its top is a constrained structure, and no saddle. Somewhere on its path inhibitors have moved across the face, with no barrier calculated for that. Somewhere on its path other bonds changed too, or an inhibitor was pushed up.", "r²SCAN+rVV10": -0.9, "rev-vdW-DF2": -0.53, "optB88-vdW": -0.68}, {"member": "MoCl₅ [molybdenum pentachloride]", "note": "MoCl₅ → MoCl₄* + Cl*. Somewhere on its path inhibitors have moved across the face, with no barrier calculated for that.", "r²SCAN+rVV10": -4.48, "rev-vdW-DF2": -3.61, "optB88-vdW": -3.69}, {"member": "MoO₂Cl₂ [dichlorodioxomolybdenum]", "note": "MoO₂Cl₂ → MoOCl₂* + O*. Its top is a constrained structure, and no saddle. Somewhere on its path inhibitors have moved across the face, with no barrier calculated for that.", "r²SCAN+rVV10": -1.29, "rev-vdW-DF2": -0.63, "optB88-vdW": -0.68}, {"member": "Ru(EtCp)(dmpd) [(2,4-dimethylpentadienyl)(ethylcyclopentadienyl)ruthenium]", "note": "Ru(EtCp)(dmpd) → C₁₄H₁₉Ru* + H*, by C–H scission. Its product has a RuC₁₄H₁₉ with no bond to the face or the layer. Whether that would stay wasn't calculated.", "r²SCAN+rVV10": 1.17, "rev-vdW-DF2": 1.38, "optB88-vdW": 1.1}, {"member": "Ru(EtCp)₂ [bis(ethylcyclopentadienyl)ruthenium]", "note": "Ru(EtCp)₂ → C₁₄H₁₇Ru* + H*, by C–H scission.", "r²SCAN+rVV10": 1.05, "rev-vdW-DF2": 1.37, "optB88-vdW": 1.27}, {"member": "Ru(PhEt)(Et-chd) [(1-ethyl-1,4-cyclohexadiene)(ethylbenzene)ruthenium]", "note": "[C₆H₁₅O₃Si]* + Ru(PhEt)(Et-chd) → [C₆H₁₅O₃Si]Ru(PhEt)* + Et-chd, where the inhibitor's group is in square brackets. Its top is a constrained structure, and no saddle. Its products apart lie higher still.", "r²SCAN+rVV10": 1.7, "rev-vdW-DF2": 1.89, "optB88-vdW": 1.37}, {"member": "Ru(chd)(CO)₃ [tricarbonyl(1,3-cyclohexadiene)ruthenium]", "note": "Ru(chd)(CO)₃ → Ru(chd)(CO)₂* + CO*. Its top is a constrained structure, and no saddle. Somewhere on its path inhibitors have moved across the face, with no barrier calculated for that.", "rev-vdW-DF2": 0.93}, {"member": "Ru(dmbd)(CO)₃ [tricarbonyl(2,3-dimethylbutadiene)ruthenium]", "note": "Ru(dmbd)(CO)₃ → C₉H₉O₃Ru* + H*, by C–H scission. Somewhere on its path inhibitors have moved across the face, with no barrier calculated for that.", "r²SCAN+rVV10": 0.92, "rev-vdW-DF2": 1.14, "optB88-vdW": 0.91}, {"member": "Ru(tmm)(CO)₃ [tricarbonyl(trimethylenemethane)ruthenium]", "note": "Ru(tmm)(CO)₃ → C₇H₅O₃Ru* + H*, by C–H scission. Somewhere on its path inhibitors have moved across the face, with no barrier calculated for that.", "r²SCAN+rVV10": 0.14, "rev-vdW-DF2": 0.43, "optB88-vdW": 0.27}, {"member": "RuCp₂ [bis(cyclopentadienyl)ruthenium]", "note": "RuCp₂ → C₁₀H₉Ru* + H*, by C–H scission. Somewhere on its path inhibitors have moved across the face, with no barrier calculated for that.", "r²SCAN+rVV10": 0.27, "rev-vdW-DF2": 0.6, "optB88-vdW": 0.47}, {"member": "RuO₄ [ruthenium tetroxide]", "note": "RuO₄ → RuO₃* + O*. Its top is a constrained structure, and no saddle.", "r²SCAN+rVV10": -4.83, "rev-vdW-DF2": -4.08, "optB88-vdW": -4.27}]}, {"quantity": "the whole precursor's adsorption energy on the layer with one molecule missing, in eV", "methods_and_checks": ["Plane-wave PAW DFT on slabs in the DFT code. Learned potentials proposed the structures, r²SCAN+rVV10 converged them, and any other method is a single point on those. Energies have no zero-point terms. Each member has the fastest of its searched reactions, by transition-state theory at 250 °C and 10 Pa, so the sort can change along the series. A product can fall back until its by-product leaves, or until a further step uses it up, which is assumed to take a second. An H atom that splits off an arriving molecule on a metal is assumed not to return. The layer is one packing in a small periodic cell, on an ideal slab, and a missing molecule repeats in every cell. A real layer has a range of gaps, and boundaries and dirt, and can spread aside to make room. A co-reactant can also change it, as by hydrolysing a silane's remaining ligands. So these numbers don't say whether a real film grows. No barrier in a layer has been checked against a measurement. Forty cases on layers were searched again, from another seed and with twice the effort. In r²SCAN+rVV10, 76 bound states moved by 0.06 eV on average (5% of the binding), and three were lower by 0.2 to 0.9 eV. 126 reactions' tops moved by 0.15 eV (13% of their mean distance from the gas's level): 12 were lower by 0.2 to 1.3 eV, and 14 higher by 0.2 to 1.0. So the fastest rate at 250 °C moved over a hundredfold on 17 of 75 faces. Both searches share their potentials and their rules for sites, and can miss the same path. These are calculated steps on ideal slabs, and no forecast of whether or where a film grows, even where the methods agree. A rule that we built on such steps called 22 of 50 published cases of selective deposition rightly (44%), where always saying “no selectivity” gets 25."], "members": [{"member": "Hf(MeCp)₂Me(OMe) [methoxo(methyl)bis(methylcyclopentadienyl)hafnium]", "r²SCAN+rVV10": -1.73, "rev-vdW-DF2": -1.41, "optB88-vdW": -1.59}, {"member": "Hf(NEtMe)₄ [tetrakis(ethylmethylamido)hafnium]", "r²SCAN+rVV10": -2.3, "rev-vdW-DF2": -1.56, "optB88-vdW": -1.8}, {"member": "Hf(NMe₂)₄ [tetrakis(dimethylamido)hafnium]", "r²SCAN+rVV10": -2.05, "rev-vdW-DF2": -1.42, "optB88-vdW": -1.62}, {"member": "Hf(OtBu)₄ [tetrakis(tert-butoxo)hafnium]", "r²SCAN+rVV10": -1.26, "rev-vdW-DF2": -1.01, "optB88-vdW": -1.53}, {"member": "HfCl₄ [hafnium tetrachloride]", "r²SCAN+rVV10": -3.3, "rev-vdW-DF2": -2.76, "optB88-vdW": -2.84}, {"member": "HfCp(NMe₂)₃ [(cyclopentadienyl)tris(dimethylamido)hafnium]", "r²SCAN+rVV10": -2.0, "rev-vdW-DF2": -1.7, "optB88-vdW": -1.78}, {"member": "HfCp₂Me₂ [bis(cyclopentadienyl)dimethylhafnium]", "r²SCAN+rVV10": -1.61, "rev-vdW-DF2": -1.33, "optB88-vdW": -1.38}, {"member": "HfI₄ [hafnium tetraiodide]", "r²SCAN+rVV10": -5.18, "rev-vdW-DF2": -4.55, "optB88-vdW": -4.46}, {"member": "MoCl₅ [molybdenum pentachloride]", "r²SCAN+rVV10": -6.24, "rev-vdW-DF2": -5.45, "optB88-vdW": -5.41}, {"member": "MoO₂Cl₂ [dichlorodioxomolybdenum]", "r²SCAN+rVV10": -3.42, "rev-vdW-DF2": -2.89, "optB88-vdW": -2.95}, {"member": "Ru(EtCp)(dmpd) [(2,4-dimethylpentadienyl)(ethylcyclopentadienyl)ruthenium]", "r²SCAN+rVV10": -1.25, "rev-vdW-DF2": -0.93, "optB88-vdW": -1.19}, {"member": "Ru(EtCp)₂ [bis(ethylcyclopentadienyl)ruthenium]", "r²SCAN+rVV10": -1.17, "rev-vdW-DF2": -0.83, "optB88-vdW": -1.13}, {"member": "Ru(PhEt)(Et-chd) [(1-ethyl-1,4-cyclohexadiene)(ethylbenzene)ruthenium]", "r²SCAN+rVV10": -1.82, "rev-vdW-DF2": -1.44, "optB88-vdW": -1.54}, {"member": "Ru(chd)(CO)₃ [tricarbonyl(1,3-cyclohexadiene)ruthenium]", "r²SCAN+rVV10": -1.12, "rev-vdW-DF2": -0.93, "optB88-vdW": -1.19}, {"member": "Ru(dmbd)(CO)₃ [tricarbonyl(2,3-dimethylbutadiene)ruthenium]", "note": "No sound bound state of the whole precursor was found, but a pose reacted as DFT relaxed it."}, {"member": "Ru(tmm)(CO)₃ [tricarbonyl(trimethylenemethane)ruthenium]", "r²SCAN+rVV10": -1.09, "rev-vdW-DF2": -0.81, "optB88-vdW": -0.91}, {"member": "RuCp₂ [bis(cyclopentadienyl)ruthenium]", "note": "It binds more strongly beyond a barrier to its entry.", "r²SCAN+rVV10": -1.04, "rev-vdW-DF2": -0.9, "optB88-vdW": -1.16}, {"member": "RuO₄ [ruthenium tetroxide]", "r²SCAN+rVV10": -4.78, "rev-vdW-DF2": -4.2, "optB88-vdW": -4.35}], "agreement": {"margin": 0.1, "all methods": {"on_each_member's_sign": {"agree": 17, "disagree": 0}, "on_each_pair's_order": {"agree": 113, "disagree": 2, "too_close_to_tell": 21}}, "rev-vdW-DF2 against r²SCAN+rVV10": {"on_each_member's_sign": {"agree": 17, "disagree": 0}, "on_each_pair's_order": {"agree": 117, "disagree": 1, "too_close_to_tell": 18}, "mean_difference": 0.426, "mean_absolute_difference_as_percent_of_the_mean_size": 17.5, "mean_absolute_difference_in_changes_between_members_as_percent_of_their_mean_size": 13.4}, "optB88-vdW against r²SCAN+rVV10": {"on_each_member's_sign": {"agree": 17, "disagree": 0}, "on_each_pair's_order": {"agree": 116, "disagree": 1, "too_close_to_tell": 19}, "mean_difference": 0.266, "mean_absolute_difference_as_percent_of_the_mean_size": 13.2, "mean_absolute_difference_in_changes_between_members_as_percent_of_their_mean_size": 20.1}}}, {"quantity": "the energy of the fastest reaction's top on the layer with one molecule missing, from the reactants, in eV", "methods_and_checks": ["Plane-wave PAW DFT on slabs in the DFT code. Learned potentials proposed the structures, r²SCAN+rVV10 converged them, and any other method is a single point on those. Energies have no zero-point terms. Each member has the fastest of its searched reactions, by transition-state theory at 250 °C and 10 Pa, so the sort can change along the series. A product can fall back until its by-product leaves, or until a further step uses it up, which is assumed to take a second. An H atom that splits off an arriving molecule on a metal is assumed not to return. The layer is one packing in a small periodic cell, on an ideal slab, and a missing molecule repeats in every cell. A real layer has a range of gaps, and boundaries and dirt, and can spread aside to make room. A co-reactant can also change it, as by hydrolysing a silane's remaining ligands. So these numbers don't say whether a real film grows. No barrier in a layer has been checked against a measurement. Forty cases on layers were searched again, from another seed and with twice the effort. In r²SCAN+rVV10, 76 bound states moved by 0.06 eV on average (5% of the binding), and three were lower by 0.2 to 0.9 eV. 126 reactions' tops moved by 0.15 eV (13% of their mean distance from the gas's level): 12 were lower by 0.2 to 1.3 eV, and 14 higher by 0.2 to 1.0. So the fastest rate at 250 °C moved over a hundredfold on 17 of 75 faces. Both searches share their potentials and their rules for sites, and can miss the same path. These are calculated steps on ideal slabs, and no forecast of whether or where a film grows, even where the methods agree. A rule that we built on such steps called 22 of 50 published cases of selective deposition rightly (44%), where always saying “no selectivity” gets 25."], "members": [{"member": "Hf(MeCp)₂Me(OMe) [methoxo(methyl)bis(methylcyclopentadienyl)hafnium]", "note": "Hf(MeCp)₂Me(OMe) → C₁₄H₁₉HfO* + H*, by C–H scission. Somewhere on its path other bonds changed too, or an inhibitor was pushed up.", "r²SCAN+rVV10": -0.98, "rev-vdW-DF2": -0.45, "optB88-vdW": -0.47}, {"member": "Hf(NEtMe)₄ [tetrakis(ethylmethylamido)hafnium]", "note": "Hf(NEtMe)₄ → C₁₂H₃₁HfN₄* + H*, by C–H scission.", "r²SCAN+rVV10": -1.4, "rev-vdW-DF2": -0.6, "optB88-vdW": -0.69}, {"member": "Hf(NMe₂)₄ [tetrakis(dimethylamido)hafnium]", "note": "Hf(NMe₂)₄ → C₈H₂₃HfN₄* + H*, by C–H scission.", "r²SCAN+rVV10": -1.77, "rev-vdW-DF2": -1.17, "optB88-vdW": -1.29}, {"member": "Hf(OtBu)₄ [tetrakis(tert-butoxo)hafnium]", "note": "Hf(OtBu)₄ → C₁₆H₃₅HfO₄* + H*, by C–H scission.", "r²SCAN+rVV10": -0.55, "rev-vdW-DF2": -0.23, "optB88-vdW": -0.66}, {"member": "HfCl₄ [hafnium tetrachloride]", "note": "HfCl₄ → HfCl₃* + Cl*.", "r²SCAN+rVV10": -2.99, "rev-vdW-DF2": -2.46, "optB88-vdW": -2.5}, {"member": "HfCp(NMe₂)₃ [(cyclopentadienyl)tris(dimethylamido)hafnium]", "note": "HfCp(NMe₂)₃ → C₁₁H₂₂HfN₃* + H*, by C–H scission.", "r²SCAN+rVV10": -1.36, "rev-vdW-DF2": -1.02, "optB88-vdW": -1.19}, {"member": "HfCp₂Me₂ [bis(cyclopentadienyl)dimethylhafnium]", "note": "HfCp₂Me₂ → C₁₂H₁₅Hf* + H*, by C–H scission.", "r²SCAN+rVV10": -1.17, "rev-vdW-DF2": -0.85, "optB88-vdW": -0.95}, {"member": "HfI₄ [hafnium tetraiodide]", "note": "HfI₄ → HfI₃* + I*.", "r²SCAN+rVV10": -5.07, "rev-vdW-DF2": -4.4, "optB88-vdW": -4.24}, {"member": "MoCl₅ [molybdenum pentachloride]", "note": "MoCl₅ → MoCl₄* + Cl*, where the product has changes beyond this equation (1 more Cl parted from the Mo). Somewhere on its path other bonds changed too, or an inhibitor was pushed up.", "r²SCAN+rVV10": -6.06, "rev-vdW-DF2": -5.28, "optB88-vdW": -5.28}, {"member": "MoO₂Cl₂ [dichlorodioxomolybdenum]", "note": "MoO₂Cl₂ → MoO₂Cl* + Cl*. It's taken to have no barrier, which DFT didn't test."}, {"member": "Ru(EtCp)(dmpd) [(2,4-dimethylpentadienyl)(ethylcyclopentadienyl)ruthenium]", "note": "Ru(EtCp)(dmpd) → C₁₄H₁₉Ru* + H*, by C–H scission.", "r²SCAN+rVV10": -1.03, "rev-vdW-DF2": -0.69, "optB88-vdW": -0.94}, {"member": "Ru(EtCp)₂ [bis(ethylcyclopentadienyl)ruthenium]", "note": "Ru(EtCp)₂ → C₁₄H₁₇Ru* + H*, by C–H scission.", "r²SCAN+rVV10": -1.17, "rev-vdW-DF2": -0.83, "optB88-vdW": -1.1}, {"member": "Ru(PhEt)(Et-chd) [(1-ethyl-1,4-cyclohexadiene)(ethylbenzene)ruthenium]", "note": "Ru(PhEt)(Et-chd) → Ru(PhEt)* + Et-chd*. It's taken to have no barrier, which DFT didn't test."}, {"member": "Ru(chd)(CO)₃ [tricarbonyl(1,3-cyclohexadiene)ruthenium]", "note": "Ru(chd)(CO)₃ → Ru(chd)(CO)₂* + CO*.", "r²SCAN+rVV10": -4.15, "rev-vdW-DF2": -3.47, "optB88-vdW": -3.39}, {"member": "Ru(dmbd)(CO)₃ [tricarbonyl(2,3-dimethylbutadiene)ruthenium]", "note": "Ru(dmbd)(CO)₃ → Ru(dmbd)(CO)₂* + CO*. Its top is a constrained structure, and no saddle.", "r²SCAN+rVV10": -3.85, "rev-vdW-DF2": -3.25, "optB88-vdW": -3.36}, {"member": "Ru(tmm)(CO)₃ [tricarbonyl(trimethylenemethane)ruthenium]", "note": "Ru(tmm)(CO)₃ → Ru(tmm)(CO)₂* + CO*. Somewhere on its path other bonds changed too, or an inhibitor was pushed up.", "r²SCAN+rVV10": -4.03, "rev-vdW-DF2": -3.37, "optB88-vdW": -3.31}, {"member": "RuCp₂ [bis(cyclopentadienyl)ruthenium]", "note": "RuCp₂ → C₁₀H₉Ru* + H*, by C–H scission. Its top is a constrained structure, and no saddle.", "r²SCAN+rVV10": -0.55, "rev-vdW-DF2": -0.22, "optB88-vdW": -0.39}, {"member": "RuO₄ [ruthenium tetroxide]", "note": "RuO₄ → its products* (Ru–O parted). It's taken to have no barrier, which DFT didn't test."}], "agreement": {"margin": 0.1, "all methods": {"on_each_member's_sign": {"agree": 15, "disagree": 0}, "on_each_pair's_order": {"agree": 89, "disagree": 4, "too_close_to_tell": 12}}, "rev-vdW-DF2 against r²SCAN+rVV10": {"on_each_member's_sign": {"agree": 15, "disagree": 0}, "on_each_pair's_order": {"agree": 97, "disagree": 2, "too_close_to_tell": 6}, "mean_difference": 0.523, "mean_absolute_difference_as_percent_of_the_mean_size": 21.7, "mean_absolute_difference_in_changes_between_members_as_percent_of_their_mean_size": 10.2}, "optB88-vdW against r²SCAN+rVV10": {"on_each_member's_sign": {"agree": 15, "disagree": 0}, "on_each_pair's_order": {"agree": 89, "disagree": 4, "too_close_to_tell": 12}, "mean_difference": 0.425, "mean_absolute_difference_as_percent_of_the_mean_size": 18.2, "mean_absolute_difference_in_changes_between_members_as_percent_of_their_mean_size": 17.6}}}]}